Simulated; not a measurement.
{"formula": "Lu2Ti2O7", "space_group": "P2_1", "property": "effective masses", "method": {"name": "r²SCAN without spin–orbit coupling or phonons, as the bare bands' conductivity masses, averaged over each edge's carriers at 300 K", "program": "The DFT code and BoltzTraP2 26.3.1"}, "notes": ["A carrier's mass is the harmonic mean over directions.", "The distance to the next band is the least at one k-point, among the states within 0.1 eV of the edge.", "A density-of-states mass gives the effective density of states at 300 K, and can lie under the conductivity mass where a band isn't parabolic.", "r²SCAN puts lutetium's filled 4f level too high, so it may form the valence top here or mix into it, where a real crystal's doesn't.", "Values are capped at 50 mₑ. A heavier mass is only rough, and the interpolation's noise can make it far too light.", "Coordinates of k are in the reciprocal axes of the conventional cell.", "The remaining notes are on the crystal's structure and ground state.", "In a wide-gap oxide of Ti, V, Nb, Ta, Mo or W, the gap in r²SCAN is typically 0 to 15% below the measured edge of absorption, by our tests."], "caution": "Some of these results are doubtful; see the notes after them.", "structure": {"cell": {"a": 7.392, "b": 5.227, "c": 13.035, "beta": 98.32}, "sites": [["Lu", "2a", 0.14, 0, 0.0604], ["Lu", "2a", 0.2359, 0.582, 0.4285], ["Lu", "2a", 0.2862, 0.1123, 0.636], ["Lu", "2a", 0.3568, 0.5786, 0.8876], ["Ti", "2a", 0.0293, 0.5888, 0.6227], ["Ti", "2a", 0.0708, 0.0749, 0.821], ["Ti", "2a", 0.4087, 0.5637, 0.1715], ["Ti", "2a", 0.4681, 0.0887, 0.3721], ["O", "2a", 0.0032, 0.9277, 0.6781], ["O", "2a", 0.0645, 0.3115, 0.5257], ["O", "2a", 0.0718, 0.7919, 0.9088], ["O", "2a", 0.1311, 0.4041, 0.7338], ["O", "2a", 0.1455, 0.2918, 0.932], ["O", "2a", 0.171, 0.6936, 0.1805], ["O", "2a", 0.221, 0.9949, 0.3815], ["O", "2a", 0.2725, 0.7125, 0.5907], ["O", "2a", 0.3263, 0.9697, 0.8038], ["O", "2a", 0.3618, 0.2553, 0.1189], ["O", "2a", 0.4153, 0.7675, 0.0505], ["O", "2a", 0.4177, 0.4299, 0.3234], ["O", "2a", 0.4501, 0.3154, 0.5282], ["O", "2a", 0.4834, 0.4018, 0.7377]], "relaxed_in": "r²SCAN", "starting_structure": "a guess, made by putting other elements into another crystal's structure, and relaxing or resizing it with learned potentials"}, "values": {"electron_mass_mₑ": 5.5, "electron_masses_by_direction_mₑ": {"along a": 2.7, "along b": 6.1, "normal to the ab plane": "over 50"}, "electron_density_of_states_mass_mₑ": 4.9, "effective_density_of_conduction_states_at_300_K_per_cm3": 2.7e+20, "conduction_bottom_at": "Γ", "distance_to_the_next_conduction_band_eV": 0.03, "hole_mass_mₑ": 4.5, "hole_masses_by_direction_mₑ": {"at 19° from the normal to the ab plane": 2.3, "along b": 5.9, "at 19° from a": 16}, "hole_density_of_states_mass_mₑ": 4.3, "effective_density_of_valence_states_at_300_K_per_cm3": 2.2e+20, "valence_top_at": "Γ", "distance_to_the_next_valence_band_eV": 0.0}, "ground_state": {"method": "r²SCAN", "program": "dft", "energy_above_hull_meV_per_atom": 0, "magnetic_order": "none"}, "notes_on_the_results": {"notes": ["Electrons, whose edge lies at Γ: 2.73 mₑ along a, 6.13 along b and 56 normal to the ab plane, with a harmonic mean of 5.48. Their density-of-states mass, with all bands and valleys, is 4.92 mₑ. At the edge's own wavevector, the next band lies 0.13 eV higher. Among the states within 0.1 eV of the edge, that vertical distance falls to about 0.03 eV.", "With spin–orbit coupling the conduction bottom is at a point near k = (0, 0, 0.17), so the electrons' masses may differ from these."], "on_the_method": {"known_error": "We have no test on bands as narrow as its electrons' and holes', whose masses depend strongly on the functional, and whose real carriers often hop as small polarons."}}, "run_times": {"this_property": ["r²SCAN single point with band energies, 7 runs (44 atoms, 18 k-points): from 31 s (bands at 39 k-points) to 2.6 min (bands at 160 k-points) on 16 vCPUs (AMD EPYC), summing to 12 min.", "BoltzTraP2, band interpolation and Boltzmann transport (44 atoms, 16 bands, 309 irreducible k-points): 7 s on 4 vCPUs (AMD EPYC).", "Together these used 3.3 vCPU-hours."]}}